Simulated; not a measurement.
{"formula": "FrAsBrF3", "space_group": "C2/m", "property": "effective masses", "method": {"name": "r²SCAN without spin–orbit coupling or phonons, as the bare bands' conductivity masses, averaged over each edge's carriers at 300 K", "program": "The DFT code and BoltzTraP2 26.3.1", "known_error": "In our tests against HSE06 with spin–orbit coupling, r²SCAN's mean masses were 8% off for the electrons of 12 semiconductors and 13% off for the holes of nine, which were mostly too light."}, "notes": ["A carrier's mass is the harmonic mean over directions.", "The distance to the next band is the least at one k-point, among the states within 0.1 eV of the edge.", "Spin–orbit coupling on its heavy atoms can change the masses markedly.", "Coordinates of k are in the reciprocal axes of the conventional cell.", "The remaining notes are on the crystal's structure and ground state.", "Nearly all the compounds of Fr from which the hull is built are copies of like elements' compounds, so a missing competing phase is likelier than usual.", "The gap of a halide in r²SCAN is typically 25 to 35% too narrow, by our tests."], "structure": {"cell": {"a": 14.919, "b": 5.255, "c": 8.776, "beta": 120.56}, "sites": [["Fr", "4i", 0.0725, 0, 0.3274], ["As", "4i", 0.2993, 0, 0.8948], ["Br", "4i", 0.3486, 0, 0.2856], ["F", "4i", 0.2986, 0, 0.6901], ["F", "8j", 0.1047, 0.2619, 0.0234]], "relaxed_in": "r²SCAN", "starting_structure": "a guess, made by putting other elements into another crystal's structure, with its cell estimated from like compounds, by learned potentials and a fit to DFT's volumes"}, "values": {"electron_mass_mₑ": 2.4, "electron_masses_by_direction_mₑ": {"along b": 1.5, "at 6° from the normal to the ab plane": 2.3, "at 6° from a": 6.2}, "electron_density_of_states_mass_mₑ": 4.1, "effective_density_of_conduction_states_at_300_K_per_cm3": 2.1e+20, "conduction_bottom_at": "zone-boundary point k = (0, 0, 0.5)", "distance_to_the_next_conduction_band_eV": 0.02, "hole_mass_mₑ": 2.8, "hole_masses_by_direction_mₑ": {"at 20° from the normal to the ab plane": 1.1, "along b": 7.8, "along [10−1]": 37}, "hole_density_of_states_mass_mₑ": 6.4, "effective_density_of_valence_states_at_300_K_per_cm3": 4e+20, "valence_top_at": "zone-boundary point k = (0, 0, 0.5)", "distance_to_the_next_valence_band_eV": 0.23}, "ground_state": {"method": "r²SCAN", "program": "dft", "energy_above_hull_meV_per_atom": 0, "magnetic_order": "none"}, "notes_on_the_results": {"notes": ["The remaining notes are on the crystal's structure and ground state.", "The crystal's relaxation began in space group P-1 with 12 atoms in the primitive cell, and ended within 0.03 Å of the higher symmetry of space group C2/m."]}, "run_times": {"this_property": ["r²SCAN single point with band energies, 5 runs (12 atoms, 45 k-points): from 14 s (bands at 100 k-points) to 36 s (bands at 320 k-points) on 16 vCPUs, summing to 1.9 min.", "r²SCAN single point with band energies (12 atoms, 45 k-points, bands at 2 k-points): 25 s on 4 vCPUs (Intel Xeon).", "BoltzTraP2, band interpolation and Boltzmann transport (12 atoms, 5 bands, 631 irreducible k-points): 9 s on 4 vCPUs (AMD EPYC).", "Together these used 33 vCPU-minutes."]}}